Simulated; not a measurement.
{"formula": "BaYF6", "space_group": "P-1", "property": "orbital make-up of the electronic states", "method": {"name": "r²SCAN, with Löwdin's projections of the states", "program": "our DFT code", "known_error": "In our tests on 61 crystals, our DFT code and VASP agreed within 0.05 eV on a centre and 1 point on a share nine times in ten, but another choice of orbitals often changes a share by 10 to 60% of itself, and typically moves a centre by 0.1 eV, or by 0.3 for an early metal's d and 0.7 for a metal's p."}, "notes": ["Our DFT code projects the states on free atoms' orbitals, made orthogonal by Löwdin's method, and our own script averages over energy, so counts and shares are approximate.", "A shell's centre is the mean energy of the middle 80% of its filled states, over all its element's atoms, and its marks are the means around their 10% and 90% points. Its count includes its share of the bonds, so a formally empty shell has one too.", "What a shell has below the lowest energy that is counted, as in the 2s bands of N, O and F, is left out, so its count can be short.", "Energies are from the valence-band top, and states are counted down to −12 eV, or −17 for Ba 5p. A shell may have gaps between its marks, so its centre is a mean and needn't be a level. Weight in a distant band can pull a mark far out, and the centre too.", "The shares of the highest filled and the lowest empty state are means over any states that are degenerate with them. Those within 0.3 eV can differ, since a flatter band nearby can outweigh that state.", "The rest of the states lies in shells that aren't named, such as most elements' outer s, or in no orbital, as between the atoms. Most metals' empty p shells aren't projected on, so their neighbours' counts and shares take in part of that weight.", "The empty d shell of Ba is projected on for the shares, and not for the counts.", "The d shells of Ba and Y are wide enough to take in part of the neighbours' states, so their weight in the filled states can be too high.", "These states are calculated without spin–orbit coupling, which would split Ba 5p.", "The remaining notes are on the crystal's structure and ground state.", "DFT overbinds the F₃⁻ ion. In our test of the free ion, F⁻ and F₂ bind by 1.03 eV in CCSD(T), but by 1.76 in r²SCAN and 1.24 in HSE06. So a crystal that holds it can seem more stable than it is, by about that difference for each ion. In our tests on three salts of Br₃⁻ and I₃⁻, which are measured from the solid halogens, r²SCAN and HSE06 differed by under 0.1 eV, against 0.6 to 0.7 for those of F₃⁻.", "The gap of a halide in r²SCAN is typically 25 to 35% too narrow, by our tests."], "caution": "The crystal's structure or ground state is in some doubt; see the notes after the results.", "values": {"filled_shells": {"Ba 5p": {"electrons_per_atom": 5.9, "centre_eV": -8.77, "lower_mark_eV": -9.0, "upper_mark_eV": -7.3}, "Y 4d": {"electrons_per_atom": 0.9, "centre_eV": -2.31, "lower_mark_eV": -3.5, "upper_mark_eV": -1.2}, "F 2p": {"electrons_per_atom": 5.6, "centre_eV": -1.76, "lower_mark_eV": -4.1, "upper_mark_eV": -0.5}}, "shares_within_0.3_eV_of_the_valence_band_top_percent": {"F 2p": 98, "Y 4d": 1, "the rest": 1}, "shares_within_0.3_eV_of_the_conduction_band_bottom_percent": {"F 2p": 97, "the rest": 2}, "shares_of_the_highest_filled_state_percent": {"F 2p": 98, "Y 4d": 1, "the rest": 1}, "shares_of_the_lowest_empty_state_percent": {"F 2p": 97, "the rest": 3}}, "structure": {"cell": {"a": 7.541, "b": 8.532, "c": 8.686, "alpha": 95.35, "beta": 118.54, "gamma": 95.43}, "sites": [["Ba", "2i", 0.2232, 0.4278, 0.242], ["Ba", "2i", 0.2551, 0.318, 0.7505], ["Y", "2i", 0.2757, 0.9029, 0.2115], ["Y", "2i", 0.3229, 0.7683, 0.7327], ["F", "1a", 0, 0, 0], ["F", "1f", 0.5, 0, 0.5], ["F", "2i", 0.0154, 0.6829, 0.1027], ["F", "2i", 0.0422, 0.1809, 0.3684], ["F", "2i", 0.0729, 0.5749, 0.6803], ["F", "2i", 0.09, 0.0014, 0.3925], ["F", "2i", 0.1584, 0.7989, 0.4337], ["F", "2i", 0.277, 0.8142, 0.9646], ["F", "2i", 0.3551, 0.5595, 0.5726], ["F", "2i", 0.3829, 0.0303, 0.7632], ["F", "2i", 0.3644, 0.1622, 0.2264], ["F", "2i", 0.4358, 0.6996, 0.2934], ["F", "2i", 0.4766, 0.386, 0.0876]], "relaxed_in": "r²SCAN", "starting_structure": "a guess, made by putting other elements into another crystal's structure, and relaxing or resizing it with learned potentials"}, "ground_state": {"method": "r²SCAN", "program": "our DFT code", "energy_above_hull_meV_per_atom": 81, "magnetic_order": "none"}, "notes_on_the_results": {"notes": ["The highest energy at which Ba 5p holds most of the states is −8.42 eV, and the next band begins 1.45 eV above that.", "The remaining notes are on the crystal's structure and ground state.", "The crystal's relaxation moved far from the starting structure."]}, "run_times": {"this_property": ["Our DFT code, r²SCAN single point with density of states, 2 runs (32 atoms, 48 k-points, 448-point k-mesh for the density of states): 2.6 min each on 16 vCPUs (AMD EPYC).", "Of these, the runs added for the analysis of the shells (methods run: r²SCAN) used 41 vCPU-minutes.", "Of these, the runs added for the analysis of the band edges (methods run: r²SCAN) used 42 vCPU-minutes.", "A calculation may also rest on runs that weren't added for it."]}}